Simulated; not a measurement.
{"series": "OH replaced by X (2.3 per nm², or 1/2 for each (1×1) cell of the unreconstructed face), on hydroxylated rutile SnO₂(110), with 4.7 terminal OH and 4.7 bridging OH per nm²", "what_changes": "the halogen X", "about": "These values are gathered from the members' own records, and the series may have further members that aren't given here. A pair of members is compared in the methods that have both. The methods disagree on it if two put it in opposite orders, each by more than any stated margin, and it's otherwise too close to tell if one is within that margin. Signs are counted likewise. A percentage is null where the mean size is within the margin. Agreement between methods doesn't show that they're right.", "quantities": [{"quantity": "the mean energy of OH(surface) + HX(g) → X(surface) + H₂O(g), in eV", "methods_and_checks": ["r²SCAN+rVV10, on the lowest structures that a search on learned potentials and DFT's relaxations found. A mean or a change counts from the starting surface. RPBE, rev-vdW-DF2 and HSE06 are single points on the r²SCAN+rVV10 structures and lattice, and of those only rev-vdW-DF2 has dispersion. The cell keeps the untreated lattice, so a modified layer can be strained. Energies have no zero-point, thermal or spin–orbit terms, and none is a barrier. These values haven't been checked against measurements."], "members": [{"member": "F", "note": "The added atoms lie on the surface, and break none of its back bonds.", "r²SCAN+rVV10": -0.23, "RPBE": -0.31, "rev-vdW-DF2": -0.19, "HSE06": -0.25}, {"member": "Cl", "note": "The added atoms lie on the surface, and break none of its back bonds.", "r²SCAN+rVV10": -0.35, "RPBE": -0.26, "rev-vdW-DF2": -0.32, "HSE06": -0.35}, {"member": "Br", "note": "The added atoms lie on the surface, and break none of its back bonds.", "r²SCAN+rVV10": -0.45, "RPBE": -0.31, "rev-vdW-DF2": -0.41, "HSE06": -0.43}], "agreement": {"margin": 0.03, "all methods": {"on_each_member's_sign": {"agree": 3, "disagree": 0}, "on_each_pair's_order": {"agree": 1, "disagree": 1, "too_close_to_tell": 1}}, "RPBE against r²SCAN+rVV10": {"on_each_member's_sign": {"agree": 3, "disagree": 0}, "on_each_pair's_order": {"agree": 1, "disagree": 1, "too_close_to_tell": 1}, "mean_difference": 0.05, "mean_absolute_difference_as_percent_of_the_mean_size": 30.1, "mean_absolute_difference_in_changes_between_members_as_percent_of_their_mean_size": 100.0}, "rev-vdW-DF2 against r²SCAN+rVV10": {"on_each_member's_sign": {"agree": 3, "disagree": 0}, "on_each_pair's_order": {"agree": 3, "disagree": 0}, "mean_difference": 0.0367, "mean_absolute_difference_as_percent_of_the_mean_size": 10.7, "mean_absolute_difference_in_changes_between_members_as_percent_of_their_mean_size": 4.5}, "HSE06 against r²SCAN+rVV10": {"on_each_member's_sign": {"agree": 3, "disagree": 0}, "on_each_pair's_order": {"agree": 3, "disagree": 0}, "mean_difference": 0.0, "mean_absolute_difference_as_percent_of_the_mean_size": 3.9, "mean_absolute_difference_in_changes_between_members_as_percent_of_their_mean_size": 18.2}}}, {"quantity": "the rise of the vacuum level over the slab's inside, in eV", "methods_and_checks": ["r²SCAN+rVV10, on the lowest structures that a search on learned potentials and DFT's relaxations found. A mean or a change counts from the starting surface. RPBE, rev-vdW-DF2 and HSE06 are single points on the r²SCAN+rVV10 structures and lattice, and of those only rev-vdW-DF2 has dispersion. The cell keeps the untreated lattice, so a modified layer can be strained. Energies have no zero-point, thermal or spin–orbit terms, and none is a barrier. These values haven't been checked against measurements."], "members": [{"member": "F", "r²SCAN+rVV10": 0.54, "RPBE": 0.52, "rev-vdW-DF2": 0.53, "HSE06": 0.55}, {"member": "Cl", "r²SCAN+rVV10": 0.52, "RPBE": 0.51, "rev-vdW-DF2": 0.49, "HSE06": 0.51}, {"member": "Br", "r²SCAN+rVV10": 0.48, "RPBE": 0.47, "rev-vdW-DF2": 0.43, "HSE06": 0.47}], "agreement": {"margin": 0.03, "all methods": {"on_each_member's_sign": {"agree": 3, "disagree": 0}, "on_each_pair's_order": {"agree": 2, "disagree": 0, "too_close_to_tell": 1}}, "RPBE against r²SCAN+rVV10": {"on_each_member's_sign": {"agree": 3, "disagree": 0}, "on_each_pair's_order": {"agree": 2, "disagree": 0, "too_close_to_tell": 1}, "mean_difference": -0.0133, "mean_absolute_difference_as_percent_of_the_mean_size": 2.6, "mean_absolute_difference_in_changes_between_members_as_percent_of_their_mean_size": 16.7}, "rev-vdW-DF2 against r²SCAN+rVV10": {"on_each_member's_sign": {"agree": 3, "disagree": 0}, "on_each_pair's_order": {"agree": 2, "disagree": 0, "too_close_to_tell": 1}, "mean_difference": -0.03, "mean_absolute_difference_as_percent_of_the_mean_size": 5.8, "mean_absolute_difference_in_changes_between_members_as_percent_of_their_mean_size": 66.7}, "HSE06 against r²SCAN+rVV10": {"on_each_member's_sign": {"agree": 3, "disagree": 0}, "on_each_pair's_order": {"agree": 2, "disagree": 0, "too_close_to_tell": 1}, "mean_difference": -0.00333, "mean_absolute_difference_as_percent_of_the_mean_size": 1.9, "mean_absolute_difference_in_changes_between_members_as_percent_of_their_mean_size": 33.3}}}]}